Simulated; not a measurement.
{"series": "Wet etching by OH⁻ with N(CH₃)₄⁺, with 3 further water molecules: Si–Si bonds of a centre with H in cages cut from silicon", "what_changes": "the site", "about": "These values are gathered from the members' own records, and the series may have further members that aren't given here. A pair of members is compared in the methods that have both. The methods disagree on it if two put it in opposite orders, each by more than any stated margin, and it's otherwise too close to tell if one is within that margin. Signs are counted likewise. A percentage is null where the mean size is within the margin. Agreement between methods doesn't show that they're right.", "quantities": [{"quantity": "the free-energy barrier at 25 °C, in kJ/mol, as the largest rise from the separate reactants, their complex or an intermediate", "methods_and_checks": ["Each cluster is a free molecule, whose name gives the bond that breaks after a dash, or as atoms 1 and 2 of its SMILES, and one step's rate isn't a film's etch rate. The functionals' values are def2-TZVPD single points by PySCF 2.15.1, in SMD water unless another continuum is named, on B3LYP-D4's structures, which a learned potential proposed, and with B3LYP-D4's vibrations. Any CCSD(T) is Psi4 1.11's DLPNO, with MP2's correction to the basis limit and ωB97M-V's solvation. The separate reactants are the cluster alone, and the etchant with its waters, each at 1 mol/L but for water, which is pure. Every method's barrier is along the path whose top is the lowest found by ωB97M-V, though it may start from a minimum beside that path, and every method's highest free energy is on that same path, which needn't be the lowest by the other methods. These calculations missed their check against measurements. ωB97M-V's barriers are 13 kJ/mol (17%) off on average for molecules in water, and order 49 of 53 clearly different pairs rightly, but its differences are about as far off as the measured ones are large. Against films' etch rates it's 27 kJ/mol (30%) off for Si, Ge and their compounds, and 44 (54%) too low for metals' oxides. It orders only 24 of 35 clear pairs of films rightly, and wrongly makes nitride faster than silica in dilute HF, and Ge slower than Si in H₂O₂.", "Water's own path also runs in such a bath, so a barrier above water's doesn't mean that this etchant slows the step.", "The etchant's parts start together, and the cost of bringing them together from a dilute bath is left out."], "members": [{"member": "SiH–Si at a corner of a ten-atom cage cut from silicon and capped with H, as on a (111) face", "note": "Associative. Its zero leaves out the coming together of C₄H₁₂N⁺ and OH⁻ from a dilute bath, whose free energy is +6 kJ/mol by ωB97M-V at 1 mol/L, from three waters round each.", "ωB97M-V": 49.8, "PBE0-D3(BJ)": 52.3, "r²SCAN-D4": 52.8, "LC-ωPBE-D3(BJ)": 64.2, "ωB97M-V in C-PCM": 44.9}, {"member": "SiH₂–Si on an edge of a ten-atom cage cut from silicon and capped with H, as on a (100) face", "note": "Associative. Its zero leaves out the coming together of C₄H₁₂N⁺ and OH⁻ from a dilute bath, whose free energy is +6 kJ/mol by ωB97M-V at 1 mol/L, from three waters round each.", "ωB97M-V": 37.6, "PBE0-D3(BJ)": 45.0, "r²SCAN-D4": 45.1, "LC-ωPBE-D3(BJ)": 56.7, "ωB97M-V in C-PCM": 35.0}], "agreement": {"margin": 4.0, "all methods": {"on_each_member's_sign": {"agree": 2, "disagree": 0}, "on_each_pair's_order": {"agree": 1, "disagree": 0}}, "PBE0-D3(BJ) against ωB97M-V": {"on_each_member's_sign": {"agree": 2, "disagree": 0}, "on_each_pair's_order": {"agree": 1, "disagree": 0}, "mean_difference": 4.95, "mean_absolute_difference_as_percent_of_the_mean_size": 11.3, "mean_absolute_difference_in_changes_between_members_as_percent_of_their_mean_size": 40.2}, "r²SCAN-D4 against ωB97M-V": {"on_each_member's_sign": {"agree": 2, "disagree": 0}, "on_each_pair's_order": {"agree": 1, "disagree": 0}, "mean_difference": 5.25, "mean_absolute_difference_as_percent_of_the_mean_size": 12.0, "mean_absolute_difference_in_changes_between_members_as_percent_of_their_mean_size": 36.9}, "LC-ωPBE-D3(BJ) against ωB97M-V": {"on_each_member's_sign": {"agree": 2, "disagree": 0}, "on_each_pair's_order": {"agree": 1, "disagree": 0}, "mean_difference": 16.8, "mean_absolute_difference_as_percent_of_the_mean_size": 38.3, "mean_absolute_difference_in_changes_between_members_as_percent_of_their_mean_size": 38.5}, "ωB97M-V in C-PCM against ωB97M-V": {"on_each_member's_sign": {"agree": 2, "disagree": 0}, "on_each_pair's_order": {"agree": 1, "disagree": 0}, "mean_difference": -3.75, "mean_absolute_difference_as_percent_of_the_mean_size": 8.6, "mean_absolute_difference_in_changes_between_members_as_percent_of_their_mean_size": 18.9}}}, {"quantity": "the path's highest free energy above the separate reactants at 25 °C, in kJ/mol", "methods_and_checks": ["Each cluster is a free molecule, whose name gives the bond that breaks after a dash, or as atoms 1 and 2 of its SMILES, and one step's rate isn't a film's etch rate. The functionals' values are def2-TZVPD single points by PySCF 2.15.1, in SMD water unless another continuum is named, on B3LYP-D4's structures, which a learned potential proposed, and with B3LYP-D4's vibrations. Any CCSD(T) is Psi4 1.11's DLPNO, with MP2's correction to the basis limit and ωB97M-V's solvation. The separate reactants are the cluster alone, and the etchant with its waters, each at 1 mol/L but for water, which is pure. Every method's barrier is along the path whose top is the lowest found by ωB97M-V, though it may start from a minimum beside that path, and every method's highest free energy is on that same path, which needn't be the lowest by the other methods. These calculations missed their check against measurements. ωB97M-V's barriers are 13 kJ/mol (17%) off on average for molecules in water, and order 49 of 53 clearly different pairs rightly, but its differences are about as far off as the measured ones are large. Against films' etch rates it's 27 kJ/mol (30%) off for Si, Ge and their compounds, and 44 (54%) too low for metals' oxides. It orders only 24 of 35 clear pairs of films rightly, and wrongly makes nitride faster than silica in dilute HF, and Ge slower than Si in H₂O₂.", "Water's own path also runs in such a bath, so a barrier above water's doesn't mean that this etchant slows the step.", "The etchant's parts start together, and the cost of bringing them together from a dilute bath is left out."], "members": [{"member": "SiH–Si at a corner of a ten-atom cage cut from silicon and capped with H, as on a (111) face", "ωB97M-V": 49.8, "PBE0-D3(BJ)": 52.3, "r²SCAN-D4": 52.8, "LC-ωPBE-D3(BJ)": 64.2, "ωB97M-V in C-PCM": 44.9}, {"member": "SiH₂–Si on an edge of a ten-atom cage cut from silicon and capped with H, as on a (100) face", "ωB97M-V": 37.6, "PBE0-D3(BJ)": 45.0, "r²SCAN-D4": 45.1, "LC-ωPBE-D3(BJ)": 56.7, "ωB97M-V in C-PCM": 35.0}], "agreement": {"margin": 4.0, "all methods": {"on_each_member's_sign": {"agree": 2, "disagree": 0}, "on_each_pair's_order": {"agree": 1, "disagree": 0}}, "PBE0-D3(BJ) against ωB97M-V": {"on_each_member's_sign": {"agree": 2, "disagree": 0}, "on_each_pair's_order": {"agree": 1, "disagree": 0}, "mean_difference": 4.95, "mean_absolute_difference_as_percent_of_the_mean_size": 11.3, "mean_absolute_difference_in_changes_between_members_as_percent_of_their_mean_size": 40.2}, "r²SCAN-D4 against ωB97M-V": {"on_each_member's_sign": {"agree": 2, "disagree": 0}, "on_each_pair's_order": {"agree": 1, "disagree": 0}, "mean_difference": 5.25, "mean_absolute_difference_as_percent_of_the_mean_size": 12.0, "mean_absolute_difference_in_changes_between_members_as_percent_of_their_mean_size": 36.9}, "LC-ωPBE-D3(BJ) against ωB97M-V": {"on_each_member's_sign": {"agree": 2, "disagree": 0}, "on_each_pair's_order": {"agree": 1, "disagree": 0}, "mean_difference": 16.8, "mean_absolute_difference_as_percent_of_the_mean_size": 38.3, "mean_absolute_difference_in_changes_between_members_as_percent_of_their_mean_size": 38.5}, "ωB97M-V in C-PCM against ωB97M-V": {"on_each_member's_sign": {"agree": 2, "disagree": 0}, "on_each_pair's_order": {"agree": 1, "disagree": 0}, "mean_difference": -3.75, "mean_absolute_difference_as_percent_of_the_mean_size": 8.6, "mean_absolute_difference_in_changes_between_members_as_percent_of_their_mean_size": 18.9}}}]}